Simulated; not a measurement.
{"property": "ideal shear strength", "host": "CuBe", "host_structure": "B2", "load": "shear on (1 1 0) along [0 0 1]", "series": ["Ideal strengths of B2 CuBe", "The ideal strength of B2 crystals in shear on (1 1 0) along [0 0 1]"], "definition": "The crystal's (1 1 0) planes, whose normal is z, are sheared evenly towards [0 0 1], which is x, with its atoms and the other five stresses relaxed. The ideal strength is the first peak of the true stress against the engineering strain, along a path that keeps the cell's periodicity and the symmetry that the load leaves. It is an upper bound for a crystal with no defects, and real ones usually fail far below it.", "method": "r²SCAN, PBEsol and RPBE each relaxed the crystal and followed its own path, in VASP 6.6.1 (a patched build), in a cell of 2 atoms with 8,192 k-points and Methfessel–Paxton smearing of 0.2 eV. All values are from plane waves to 600 eV and the PAW datasets Cu_GW and Be. Stresses were corrected for the basis's Pulay stress. An optimiser of ours relaxed whatever the load's symmetry leaves free, until what was left should change the stress by about 1% or 0.02 GPa, though a point, even the peak, can be some 6% high where the crystal is about to give way. The highest point was then nudged, within that symmetry, and relaxed again more tightly. A fall of under 2% or 0.12 GPa isn't counted as a peak. The peak is the highest calculated point, so its strain can be off by half a step, and its stress can be about 2% low. The runs had no spin. r²SCAN's path was tested near its highest stress, and further back if it was unstable there. The test took the phonons by finite displacements (Phonopy), at the 16 wavevectors of a supercell of 32 atoms with 216 k-points, and long waves in every direction from the elastic constants under that stress. It misses instabilities at other wavevectors, and any that has healed by that strain. Wavevectors are in the conventional cell's reciprocal vectors. There is no spin–orbit coupling, zero-point motion or temperature.", "known_errors": "On the cases calculated so far, the main method missed its check against published measurements, most of them taken from abstracts or at second hand: a crystal's lowest limit in shear differed from the stress at an indenter's first pop-in by 38% (1.9 GPa) at the median of 22 crystals, and was the higher in 12, and the order was right in 83% of the pairs whose measurements differ by over 30%. In a sample of cases, a finer k-mesh with less smearing moved most peaks by under 1%, but several metals' by up to 7%. Where a curve pauses, the mesh can also decide whether that pause counts as the first peak, and so change the value severalfold. Single points in a second code, our DFT code, on the same structures gave most peak stresses within 2%, and all over 1 GPa within 6%. A metal's first slope is less certain than its peak. ", "peak_stress_GPa": {"r2SCAN": 18.5, "PBEsol": 18.0, "RPBE": 15.5}, "agreement": "The methods span 3 GPa, or 17% of their mean size.", "strain_at_the_peak_percent": {"r2SCAN": 24.5, "PBEsol": 24.5, "RPBE": 24.5}, "how_the_path_ends": {"r2SCAN, PBEsol and RPBE": "The stress passes through a smooth peak."}, "earlier_instability": "In r²SCAN the path becomes unstable at about 13.1% strain and 14.8 GPa, which is 80% of its highest stress, by a soft phonon at q = (0.5, 0.5, 0). Beyond that the crystal would leave this path. It may fail there, or turn into a less symmetric form that carries more, which wasn't followed.", "peak_stress_over_modulus_under_this_load_r2SCAN": 0.133, "unstrained_crystal": {"space_group": "Pm-3m (221)", "conventional_cell_to_which_the_indices_refer": {"r2SCAN": {"a_ang": 2.672}, "PBEsol": {"a_ang": 2.665}, "RPBE": {"a_ang": 2.72}}, "modulus_under_this_load_from_the_elastic_constants_r2SCAN_GPa": 140, "the_same_from_a_parabola_through_the_path's_first_three_points_r2SCAN_GPa": 141, "structure_r2SCAN": {"cell_ang": [[0.0, 1.889, 1.889], [0.0, -1.889, 1.889], [2.672, 0.0, 0.0]], "atoms_ang": ["Cu 0.000 0.000 0.000", "Be 1.336 0.000 1.889"]}}, "path_r2SCAN": {"columns": ["strain_percent", "stress_GPa", "energy_meV_per_atom", "volume_change_percent", "strain_along_z_percent", "the_Cu–Be_bond_that_stretches_most_ang"], "rows": ["0.0 | 0.0 | 0.0 | 0.0 | 0.0 | 2.314", "1.4 | 1.95 | 0.8 | 0.0 | 0.0 | 2.329", "3.5 | 4.81 | 5.1 | 0.0 | 0.2 | 2.354", "7.0 | 9.22 | 19.8 | 0.3 | 0.9 | 2.4", "10.5 | 12.8 | 43.4 | 0.7 | 2.0 | 2.449", "14.0 | 15.5 | 73.7 | 1.3 | 3.4 | 2.5", "17.5 | 17.6 | 108.9 | 2.0 | 4.8 | 2.554", "21.0 | 18.5 | 147.7 | 2.7 | 6.3 | 2.61", "24.5 | 18.5 | 187.4 | 3.6 | 7.9 | 2.667", "28.0 | 17.9 | 226.3 | 4.5 | 9.3 | 2.723"]}, "tests_of_stability_r2SCAN": {"columns": ["strain_percent", "lowest_phonon", "stiffness_of_the_softest_long_wave_GPa"], "rows": ["7.0 | 3.27 THz at q = (0.5, 0.5, 0) | 27.9", "10.5 | 2.38 THz at q = (0.5, 0.5, 0) | 12.6", "14.0 | 1.43i THz at q = (0.5, 0.5, 0) | 7.3", "21.0 | 4.32i THz at q = (0.5, 0.5, 0) | -22.1"]}, "path_PBEsol_strain_percent_and_stress_GPa": "0.0 0.0; 1.4 1.89; 3.5 4.65; 7.0 8.93; 10.5 12.3; 14.0 15.0; 17.5 17.0; 21.0 17.9; 24.5 18.0; 28.0 17.5", "path_RPBE_strain_percent_and_stress_GPa": "0.0 0.0; 1.4 1.65; 3.5 4.06; 7.0 7.77; 10.5 10.7; 14.0 13.0; 17.5 14.7; 21.0 15.5; 24.5 15.5; 28.0 15.0", "at_the_highest_stress_r2SCAN": {"space_group": "C2/m (12)", "stresses_xx_yy_zz_yz_xz_xy_GPa_tension_positive": [0.0, 0.0, 0.01, 0.0, 18.5, 0.0], "bonds_in_the_cell_with_their_lengths_unstrained_and_here_ang": ["2 Cu–Be: 2.31 to 2.67", "2 Cu–Cu: 2.67 to 2.84", "2 Be–Be: 2.67 to 2.84", "4 Cu–Be: 2.31 to 2.30", "2 Cu–Be: 2.31 to 2.19", "1 Cu–Cu: 2.67 to 2.51", "1 Be–Be: 2.67 to 2.51"], "structure": {"cell_ang": [[0.463, 1.929, 2.039], [0.463, -1.929, 2.039], [2.512, 0.0, 0.0]], "atoms_ang": ["Cu 0.000 0.000 0.000", "Be 1.719 0.000 2.039"]}}, "run_times": ["r²SCAN relaxation of the crystal, in VASP (2 atoms): 91 s on 16 vCPUs (AMD EPYC).", "r²SCAN relaxations along the path, in VASP, 2 runs (2 atoms): 602 to 1,284 s each on 16 vCPUs (AMD EPYC).", "r²SCAN phonons and stiffness of the unstrained crystal, in VASP (32 atoms): 627 s on 32 vCPUs (AMD EPYC).", "r²SCAN phonons and stiffness of the strained crystal, in VASP, 4 runs (32 atoms): 2,227 to 3,170 s each on 32 vCPUs (AMD EPYC).", "PBEsol relaxation of the crystal, in VASP (2 atoms): 21 s on 16 vCPUs (AMD EPYC).", "PBEsol relaxations along the path, in VASP (2 atoms): 540 s on 16 vCPUs (Intel Xeon).", "RPBE relaxation of the crystal, in VASP (2 atoms): 22 s on 16 vCPUs (AMD EPYC).", "RPBE relaxations along the path, in VASP (2 atoms): 581 s on 16 vCPUs (AMD EPYC)."]}